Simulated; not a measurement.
{"material": "Pnma BaSi₂O₅(100) on R-3m RbLuO₂(10-14)", "family": "junctions of semiconductors and insulators", "design": {"substrate": "RbLuO2", "film": "BaSi2O5", "fit": 1}, "method": "One abrupt interface between two stoichiometric slabs in vacuum, at 0 K, with the film strained to the substrate. Indices are on the axes of each space group's standard setting. Each crystal was relaxed beforehand in r²SCAN+rVV10 in VASP. The learned potential PET-MAD ranked its faces and endings, and with D3 chose the arrangement, and but for magnetic metals and some other magnets set the film's thinning and inner displacements and each slab's far face, which DFT holds as they are. r²SCAN+rVV10 in our DFT code (PAW, 480 eV, dipole correction) relaxed up to 6 Å on each side of the interface, and the same atoms of each slab alone, for up to three pairs of endings. The values are those of the pair with the highest work of separation less the cost of its two cuts, which is the potential's less what the bare slabs gain in DFT. Band edges are those of the unstrained bulk crystals in HSE06, plus any spin–orbit shift from r²SCAN in VASP, lined up by the atoms' potentials in each slab's middle, and followed to the interface along any field there.", "check_against_measurements": {"summary": "The valence offsets were compared with published measurements on 103 pairs, whatever face was measured, and the conduction offsets on 40, many of them derived from measured gaps. They were 0.91 and 0.93 eV off (root mean square). Half of the valence offsets were within 0.38 eV, but 19 missed by over 1 eV, and the worst by 3.9 eV. Sorted afterwards, those with a face that is said to be made neutral by a partly filled plane, or with a warning of a field, did no better than predicting no change, and those with a gap of over 6 eV were about 1.2 eV off. The work and the dipole are unchecked. About a fifth of the library was added after this comparison: most of its magnets, ordered alloys and semimetals, every crystal of over 24 atoms, and those with Pr, Nd or a noble gas.", "properties": {"valence offset": {"bar": "missed, with a mean error in a change of 0.92 eV, against a bar of 0.35 and 1.76 for predicting no change", "least_change_taken_as_resolved": "0.95 eV"}, "conduction offset": {"bar": "missed, with a mean error in a change of 0.70 eV, against a bar of 0.35 and 1.42 for predicting no change", "least_change_taken_as_resolved": "0.95 eV"}}}, "known_limit": "Where our DFT code holds a lanthanide's 4f shell in the core, it uses pslibrary's PAW files with an added f projector. That projector was set by agreement with VASP, so a repeat in VASP isn't wholly independent.", "warnings": ["The 4f electrons of Lu are held in the core, as for a trivalent atom, by pslibrary's PAW files with an added f projector that was set by agreement with VASP.", "Only those faces of BaSi₂O₅ that have small cells were tried, so it may have one of lower energy.", "Nothing tests how far the two crystals would react in time, or whether this interface could be grown. Other faces, endings or oxygen contents can give very different values."], "caution": "Some of these results are doubtful; see the notes after them.", "substrate": {"formula": "RbLuO2", "space_group": "R-3m", "lattice_lengths_A": [3.366, 3.366, 19.334], "face": "(10-14)", "cells_in_the_ending": 1, "outer_planes_before_relaxing": "RbLuO, O at 0.5 Å, RbLuO at 2.7 Å", "on_the_relaxed_bare_face": "each element's outermost atom lies at a depth of 0.0 Å for Rb, 0.3 Å for O and 0.6 Å for Lu", "hse06_gap_eV": 5.17, "r2scan_rvv10_gap_without_spin_orbit_coupling_eV": 4.17, "spin_orbit_coupling_included": true, "bare_ionisation_energy_eV": 4.58, "bare_electron_affinity_eV": -0.59}, "film": {"formula": "BaSi2O5", "space_group": "Pnma", "lattice_lengths_A": [13.518, 7.658, 4.581], "face": "(100)", "cells_in_the_ending": 1, "outer_planes_before_relaxing": "Ba, O₂ at 0.6 Å, Si₂O at 1.8 Å, O₂ at 2.4 Å", "on_the_relaxed_bare_face": "each element's outermost atom lies at a depth of 0.0 Å for Ba, 0.4 Å for O and 1.6 Å for Si", "note": "The lattice lengths are the unstrained crystal's, and the bare levels the strained film's.", "hse06_gap_eV": 6.68, "r2scan_rvv10_gap_without_spin_orbit_coupling_eV": 5.45, "spin_orbit_coupling_included": true, "bare_ionisation_energy_eV": 5.91, "bare_electron_affinity_eV": -0.78}, "fit": "3 cells of BaSi₂O₅(100) on 4 of RbLuO₂(10-14), with [010] along [20-2-1], in 101.3 Å² and 272 atoms; the film is strained by −1.7% and −2.0% in the plane and +1.7% along its normal", "values": {"valence_offset_eV": -1.9, "conduction_offset_eV": -0.39, "work_of_separation_J_per_m2": 0.72, "shortest_distance_across_A": 2.49, "interface_dipole_eV": -0.57, "alignment": "staggered (type II), with the lower conduction edge in BaSi₂O₅ and the higher valence edge in RbLuO₂"}, "standard_errors": {}, "definitions": {"valence_offset_eV": "The film's valence edge less the substrate's.", "conduction_offset_eV": "The film's conduction edge less the substrate's.", "work_of_separation_J_per_m2": "The energy to part the interface into two relaxed slabs, with the film still strained.", "shortest_distance_across_A": "The shortest distance between an atom of the substrate and one of the film.", "interface_dipole_eV": "How far joining raises the film's levels against the substrate's, from where a common vacuum level puts them."}, "search": ["the learned potential PET-MAD, with D3's dispersion, relaxed 32 placings, and has a work of separation of 0.81 J/m² for this one", "RbLuO₂ ends, before relaxing and in one cell of its face, in RbLuO, O at 0.5 Å, RbLuO at 2.7 Å", "BaSi₂O₅ ends, before relaxing and in one cell of its face, in Ba, O₂ at 0.6 Å, Si₂O at 1.8 Å, O₂ at 2.4 Å"], "other_endings": [], "bonding": "shortest distance across 2.49 Å (Ba–O, the film's atom first); contacts within 1.17 times their covalent radii and 0.7 Å of both atoms' shortest: Ba–O 3.9 per nm² at 2.49–3.01 Å, O–Lu 1.0 per nm² at 2.61 Å, O–Rb 5.9 per nm² at 2.83–3.04 Å, Ba–Lu 1.0 per nm² at 3.29 Å", "structure": {"cell_A": [[0.0, 7.526, 0.0], [-13.466, 0.0, 0.0], [0.0, 0.0, 53.76]], "symbols": "O Rb Lu O O Rb Lu O O Rb Lu O O Rb Lu O O Rb Lu O O Rb Lu O O Rb Lu O O Rb Lu O O Rb Lu O O Rb Lu O O Rb Lu O O Rb Lu O O Rb Lu O O Rb Lu O O Rb Lu O O Rb Lu O O Rb Lu O O Rb Lu O O Rb Lu O O Rb Lu O O Rb Lu O O Rb Lu O O Rb Lu O O Rb Lu O O Rb Lu O O Rb Lu O O Rb Lu O O Rb Lu O O Rb Lu O O Rb Lu O O Rb Lu O O Rb Lu O Ba O O O Si Si O O O O Si Si O O O Ba Ba O O O Si Si O O O O Si Si O O O Ba Ba O O O Si Si O O O O Si Si O O O Ba Ba O O O Si Si O O O O Si Si O O O Ba Ba O O O Si Si O O O O Si Si O O O Ba Ba O O O Si Si O O O O Si Si O O O Ba Ba O O O Si Si O O O O Si Si O O O Ba Ba O O O Si Si O O O O Si Si O O O Ba Ba O O O Si Si O O O O Si Si O O O Ba", "substrate_atoms": 128, "positions_from_the_learned_potential_A": [[-6.73, 6.82, 7.37], [-8.41, 4.44, 7.03], [-8.42, 0.64, 7.66], [-6.73, 2.18, 7.76], [-8.42, 0.79, 9.78], [-6.73, 5.94, 9.97], [-6.73, 2.3, 9.98], [-8.42, 3.72, 10.26], [-6.73, 2.31, 12.26], [-8.42, 7.52, 12.51], [-8.42, 3.76, 12.51], [-6.73, 5.21, 12.77], [-8.42, 3.81, 14.75], [-6.73, 1.5, 15.01], [-6.73, 5.27, 15.01], [-8.42, 6.72, 15.27], [-6.73, 5.32, 17.25], [-8.42, 3.01, 17.51], [-8.42, 6.77, 17.51], [-6.73, 0.7, 17.77], [-8.42, 6.82, 19.75], [-6.73, 4.51, 20.0], [-6.73, 0.75, 20.0], [-8.42, 2.2, 20.26], [-6.73, 0.8, 22.25], [-8.39, 6.11, 22.7], [-8.39, 2.22, 22.55], [-6.74, 3.71, 22.87], [-8.49, 2.29, 24.75], [-10.38, 0.13, 25.54], [-10.16, 3.77, 24.79], [-8.52, 5.12, 25.33], [-3.37, 6.82, 7.37], [-5.04, 4.44, 7.03], [-5.05, 0.64, 7.66], [-3.37, 2.18, 7.76], [-5.05, 0.79, 9.78], [-3.36, 5.94, 9.97], [-3.37, 2.3, 9.98], [-5.05, 3.72, 10.26], [-3.37, 2.31, 12.26], [-5.05, 7.52, 12.51], [-5.05, 3.76, 12.51], [-3.37, 5.21, 12.77], [-5.05, 3.81, 14.75], [-3.37, 1.5, 15.01], [-3.37, 5.27, 15.01], [-5.05, 6.72, 15.27], [-3.37, 5.32, 17.25], [-5.05, 3.01, 17.51], [-5.05, 6.77, 17.51], [-3.37, 0.7, 17.77], [-5.05, 6.82, 19.75], [-3.37, 4.51, 20.0], [-3.37, 0.75, 20.0], [-5.05, 2.2, 20.26], [-3.37, 0.79, 22.25], [-5.06, 6.09, 22.73], [-5.07, 2.23, 22.59], [-3.35, 3.72, 22.83], [-5.02, 2.28, 24.8], [-6.8, 0.3, 25.83], [-6.77, 3.76, 25.13], [-5.01, 5.11, 25.35], [-0.0, 6.82, 7.37], [-1.68, 4.44, 7.03], [-1.68, 0.64, 7.66], [-13.46, 2.18, 7.76], [-1.68, 0.79, 9.78], [-13.46, 5.94, 9.97], [-0.0, 2.3, 9.98], [-1.68, 3.72, 10.26], [-0.0, 2.31, 12.26], [-1.68, 7.52, 12.51], [-1.68, 3.76, 12.51], [-0.0, 5.21, 12.77], [-1.68, 3.81, 14.75], [-0.0, 1.5, 15.01], [-0.0, 5.27, 15.01], [-1.68, 6.72, 15.27], [0.0, 5.32, 17.25], [-1.68, 3.01, 17.51], [-1.68, 6.77, 17.51], [-0.0, 0.7, 17.77], [-1.68, 6.82, 19.75], [0.0, 4.51, 20.0], [-0.0, 0.75, 20.0], [-1.68, 2.2, 20.26], [-0.0, 0.8, 22.19], [-1.67, 6.16, 22.71], [-1.7, 2.2, 22.5], [-13.46, 3.75, 22.63], [-1.61, 2.31, 24.71], [-3.14, 0.14, 25.51], [-3.29, 3.73, 24.98], [-1.62, 5.1, 25.3], [-10.1, 6.82, 7.37], [-11.78, 4.44, 7.03], [-11.78, 0.64, 7.66], [-10.1, 2.18, 7.76], [-11.78, 0.79, 9.78], [-10.1, 5.94, 9.97], [-10.1, 2.3, 9.98], [-11.78, 3.72, 10.26], [-10.1, 2.31, 12.26], [-11.78, 7.52, 12.51], [-11.78, 3.76, 12.51], [-10.1, 5.21, 12.77], [-11.78, 3.81, 14.75], [-10.1, 1.5, 15.01], [-10.1, 5.27, 15.01], [-11.78, 6.72, 15.27], [-10.1, 5.32, 17.25], [-11.78, 3.01, 17.51], [-11.78, 6.77, 17.51], [-10.1, 0.7, 17.77], [-11.78, 6.82, 19.75], [-10.1, 4.51, 20.0], [-10.1, 0.75, 20.0], [-11.78, 2.2, 20.26], [-10.1, 0.78, 22.24], [-11.8, 6.17, 22.66], [-11.78, 2.18, 22.47], [-10.11, 3.73, 22.7], [-11.81, 2.31, 24.67], [-13.38, 1.34, 26.95], [-13.44, 3.82, 24.7], [-11.8, 5.1, 25.26], [-2.56, 1.41, 46.73], [-0.49, 2.91, 46.35], [-0.49, 7.44, 46.34], [-12.9, 5.17, 45.37], [-13.41, 6.68, 45.07], [-13.41, 3.66, 45.07], [-3.12, 2.83, 44.53], [-3.13, 7.51, 44.52], [-0.88, 3.76, 43.73], [-0.88, 6.57, 43.73], [-2.18, 7.4, 43.2], [-2.18, 2.94, 43.2], [-1.69, 1.41, 42.88], [-2.75, 3.59, 41.88], [-2.75, 6.75, 41.88], [-0.37, 5.17, 41.28], [-2.82, 1.41, 40.11], [-0.44, 2.99, 39.51], [-0.44, 7.35, 39.51], [-1.47, 5.17, 38.52], [-0.99, 6.7, 38.19], [-0.99, 3.64, 38.19], [-2.29, 2.82, 37.67], [-2.3, 7.52, 37.67], [-0.05, 3.76, 36.86], [-0.05, 6.58, 36.86], [-3.23, 7.41, 36.34], [-3.23, 2.93, 36.34], [-3.72, 1.41, 36.01], [-2.68, 3.59, 35.01], [-2.68, 6.75, 35.01], [-0.57, 5.17, 34.41], [-2.61, 1.41, 33.24], [-0.76, 3.1, 32.6], [-0.44, 7.4, 32.6], [-12.94, 5.15, 31.6], [-13.32, 6.72, 31.31], [-0.16, 3.7, 31.28], [-3.37, 2.77, 30.53], [-3.01, 7.49, 30.82], [-1.13, 3.95, 29.98], [-0.74, 6.71, 29.94], [-2.08, 7.51, 29.49], [-2.28, 2.97, 29.33], [-1.56, 1.51, 29.24], [-2.73, 3.53, 27.92], [-2.6, 6.88, 28.14], [-0.28, 5.32, 27.64], [-7.04, 1.41, 46.73], [-4.97, 2.91, 46.35], [-4.98, 7.44, 46.34], [-3.92, 5.17, 45.37], [-4.44, 6.68, 45.07], [-4.44, 3.66, 45.07], [-7.61, 2.83, 44.53], [-7.62, 7.51, 44.52], [-5.37, 3.76, 43.73], [-5.37, 6.57, 43.73], [-6.67, 7.4, 43.2], [-6.67, 2.94, 43.2], [-6.18, 1.41, 42.88], [-7.24, 3.59, 41.88], [-7.24, 6.75, 41.88], [-4.86, 5.17, 41.28], [-7.31, 1.41, 40.11], [-4.93, 2.99, 39.51], [-4.92, 7.35, 39.51], [-5.96, 5.17, 38.52], [-5.48, 6.7, 38.19], [-5.48, 3.64, 38.19], [-6.78, 2.82, 37.67], [-6.79, 7.52, 37.67], [-4.54, 3.76, 36.86], [-4.54, 6.58, 36.86], [-7.72, 7.41, 36.34], [-7.72, 2.93, 36.34], [-8.21, 1.41, 36.01], [-7.17, 3.59, 35.01], [-7.17, 6.75, 35.01], [-5.06, 5.17, 34.41], [-7.1, 1.41, 33.24], [-5.17, 3.02, 32.46], [-4.92, 7.33, 32.64], [-4.0, 5.14, 31.45], [-4.37, 6.72, 31.3], [-4.6, 3.64, 31.14], [-8.02, 3.01, 29.99], [-7.56, 0.1, 30.84], [-5.6, 3.8, 29.84], [-5.3, 6.8, 29.98], [-6.69, 7.47, 29.46], [-6.73, 2.95, 29.01], [-6.27, 1.41, 28.91], [-6.93, 3.56, 27.55], [-7.25, 6.59, 28.28], [-4.67, 5.31, 27.84], [-11.53, 1.41, 46.73], [-9.46, 2.91, 46.35], [-9.47, 7.44, 46.34], [-8.41, 5.17, 45.37], [-8.93, 6.68, 45.07], [-8.92, 3.66, 45.07], [-12.1, 2.83, 44.53], [-12.1, 7.51, 44.52], [-9.85, 3.76, 43.73], [-9.86, 6.57, 43.73], [-11.16, 7.4, 43.2], [-11.15, 2.94, 43.2], [-10.67, 1.41, 42.88], [-11.73, 3.59, 41.88], [-11.73, 6.75, 41.88], [-9.35, 5.17, 41.28], [-11.79, 1.41, 40.11], [-9.42, 2.99, 39.51], [-9.41, 7.35, 39.51], [-10.45, 5.17, 38.52], [-9.97, 6.7, 38.19], [-9.96, 3.64, 38.19], [-11.27, 2.82, 37.67], [-11.27, 7.52, 37.67], [-9.03, 3.76, 36.86], [-9.03, 6.58, 36.86], [-12.21, 7.41, 36.34], [-12.21, 2.93, 36.34], [-12.7, 1.41, 36.01], [-11.66, 3.59, 35.01], [-11.66, 6.75, 35.01], [-9.55, 5.17, 34.41], [-11.59, 1.41, 33.24], [-9.32, 2.89, 32.41], [-9.47, 7.29, 32.62], [-8.37, 5.17, 31.47], [-8.85, 6.72, 31.29], [-9.01, 3.7, 31.1], [-12.44, 2.71, 30.74], [-11.96, 7.47, 30.83], [-10.31, 4.01, 30.14], [-9.72, 6.72, 29.91], [-11.07, 7.52, 29.47], [-11.4, 2.96, 29.51], [-10.63, 1.55, 29.27], [-11.98, 3.52, 28.15], [-11.62, 6.9, 28.12], [-9.26, 5.08, 27.82]], "relaxed_positions_A": [[-6.73, 6.82, 7.37], [-8.41, 4.44, 7.03], [-8.42, 0.64, 7.66], [-6.73, 2.18, 7.76], [-8.42, 0.79, 9.78], [-6.73, 5.94, 9.97], [-6.73, 2.3, 9.98], [-8.42, 3.72, 10.26], [-6.73, 2.31, 12.26], [-8.42, 7.52, 12.51], [-8.42, 3.76, 12.51], [-6.73, 5.21, 12.77], [-8.42, 3.81, 14.75], [-6.73, 1.5, 15.01], [-6.73, 5.27, 15.01], [-8.42, 6.72, 15.27], [-6.73, 5.32, 17.25], [-8.42, 3.01, 17.51], [-8.42, 6.77, 17.51], [-6.73, 0.7, 17.77], [-8.42, 6.82, 19.75], [-6.73, 4.51, 20.0], [-6.73, 0.75, 20.0], [-8.42, 2.2, 20.26], [-6.73, 0.82, 22.25], [-8.4, 6.11, 22.64], [-8.4, 2.21, 22.5], [-6.75, 3.69, 22.86], [-8.49, 2.3, 24.73], [-10.38, 0.13, 25.44], [-10.16, 3.74, 24.75], [-8.5, 5.1, 25.29], [-3.37, 6.82, 7.37], [-5.04, 4.44, 7.03], [-5.05, 0.64, 7.66], [-3.37, 2.18, 7.76], [-5.05, 0.79, 9.78], [-3.36, 5.94, 9.97], [-3.37, 2.3, 9.98], [-5.05, 3.72, 10.26], [-3.37, 2.31, 12.26], [-5.05, 7.52, 12.51], [-5.05, 3.76, 12.51], [-3.37, 5.21, 12.77], [-5.05, 3.81, 14.75], [-3.37, 1.5, 15.01], [-3.37, 5.27, 15.01], [-5.05, 6.72, 15.27], [-3.37, 5.32, 17.25], [-5.05, 3.01, 17.51], [-5.05, 6.77, 17.51], [-3.37, 0.7, 17.77], [-5.05, 6.82, 19.75], [-3.37, 4.51, 20.0], [-3.37, 0.75, 20.0], [-5.05, 2.2, 20.26], [-3.37, 0.82, 22.25], [-5.06, 6.1, 22.67], [-5.06, 2.23, 22.54], [-3.36, 3.71, 22.79], [-5.03, 2.31, 24.76], [-6.79, 0.22, 25.63], [-6.77, 3.72, 25.03], [-5.03, 5.1, 25.3], [-0.0, 6.82, 7.37], [-1.68, 4.44, 7.03], [-1.68, 0.64, 7.66], [-13.46, 2.18, 7.76], [-1.68, 0.79, 9.78], [-13.46, 5.94, 9.97], [-0.0, 2.3, 9.98], [-1.68, 3.72, 10.26], [0.0, 2.31, 12.26], [-1.68, 7.52, 12.51], [-1.68, 3.76, 12.51], [0.0, 5.21, 12.77], [-1.68, 3.81, 14.75], [0.0, 1.5, 15.01], [0.0, 5.27, 15.01], [-1.68, 6.72, 15.27], [0.0, 5.32, 17.25], [-1.68, 3.01, 17.51], [-1.68, 6.77, 17.51], [0.0, 0.7, 17.77], [-1.68, 6.82, 19.75], [0.0, 4.51, 20.0], [0.0, 0.75, 20.0], [-1.68, 2.2, 20.26], [-0.01, 0.82, 22.19], [-1.67, 6.16, 22.64], [-1.69, 2.2, 22.46], [-13.46, 3.73, 22.62], [-1.62, 2.34, 24.68], [-3.14, 0.16, 25.43], [-3.31, 3.72, 24.89], [-1.63, 5.09, 25.29], [-10.1, 6.82, 7.37], [-11.78, 4.44, 7.03], [-11.78, 0.64, 7.66], [-10.1, 2.18, 7.76], [-11.78, 0.79, 9.78], [-10.1, 5.94, 9.97], [-10.1, 2.3, 9.98], [-11.78, 3.72, 10.26], [-10.1, 2.31, 12.26], [-11.78, 7.52, 12.51], [-11.78, 3.76, 12.51], [-10.1, 5.21, 12.77], [-11.78, 3.81, 14.75], [-10.1, 1.5, 15.01], [-10.1, 5.27, 15.01], [-11.78, 6.72, 15.27], [-10.1, 5.32, 17.25], [-11.78, 3.01, 17.51], [-11.78, 6.77, 17.51], [-10.1, 0.7, 17.77], [-11.78, 6.82, 19.75], [-10.1, 4.51, 20.0], [-10.1, 0.75, 20.0], [-11.78, 2.2, 20.26], [-10.1, 0.81, 22.24], [-11.81, 6.16, 22.61], [-11.79, 2.18, 22.44], [-10.12, 3.71, 22.69], [-11.82, 2.33, 24.65], [-13.39, 1.33, 26.86], [-13.44, 3.81, 24.66], [-11.8, 5.08, 25.27], [-2.55, 1.45, 46.65], [-0.48, 2.94, 46.27], [-0.48, 7.48, 46.27], [-12.89, 5.21, 45.29], [-13.41, 6.72, 45.0], [-13.41, 3.7, 45.0], [-3.12, 2.87, 44.45], [-3.12, 7.55, 44.45], [-0.87, 3.8, 43.65], [-0.88, 6.61, 43.66], [-2.17, 7.44, 43.12], [-2.17, 2.98, 43.12], [-1.69, 1.45, 42.8], [-2.75, 3.63, 41.81], [-2.75, 6.79, 41.81], [-0.37, 5.21, 41.2], [-2.81, 1.45, 40.04], [-0.43, 3.02, 39.44], [-0.43, 7.39, 39.44], [-1.47, 5.21, 38.44], [-0.98, 6.74, 38.11], [-0.98, 3.68, 38.11], [-2.29, 2.86, 37.59], [-2.29, 7.56, 37.59], [-0.05, 3.8, 36.78], [-0.05, 6.62, 36.78], [-3.23, 7.45, 36.26], [-3.23, 2.97, 36.26], [-3.72, 1.45, 35.93], [-2.67, 3.63, 34.93], [-2.68, 6.79, 34.94], [-0.57, 5.21, 34.34], [-2.61, 1.45, 33.17], [-0.68, 3.11, 32.61], [-0.44, 7.41, 32.58], [-12.91, 5.18, 31.61], [-13.31, 6.73, 31.28], [-0.1, 3.71, 31.27], [-3.33, 2.79, 30.58], [-3.01, 7.51, 30.8], [-1.09, 3.96, 30.0], [-0.75, 6.69, 29.92], [-2.07, 7.52, 29.46], [-2.25, 2.98, 29.36], [-1.53, 1.52, 29.25], [-2.72, 3.56, 27.97], [-2.6, 6.91, 28.11], [-0.28, 5.32, 27.56], [-7.04, 1.45, 46.65], [-4.97, 2.94, 46.27], [-4.97, 7.48, 46.27], [-3.91, 5.21, 45.29], [-4.43, 6.72, 45.0], [-4.43, 3.7, 45.0], [-7.61, 2.87, 44.45], [-7.61, 7.55, 44.45], [-5.36, 3.8, 43.65], [-5.37, 6.61, 43.66], [-6.66, 7.44, 43.12], [-6.66, 2.98, 43.12], [-6.17, 1.45, 42.8], [-7.24, 3.63, 41.81], [-7.24, 6.79, 41.81], [-4.85, 5.21, 41.2], [-7.3, 1.45, 40.04], [-4.92, 3.02, 39.44], [-4.92, 7.39, 39.44], [-5.96, 5.21, 38.44], [-5.47, 6.74, 38.11], [-5.47, 3.68, 38.11], [-6.78, 2.86, 37.59], [-6.78, 7.56, 37.59], [-4.53, 3.8, 36.78], [-4.54, 6.62, 36.78], [-7.72, 7.45, 36.26], [-7.72, 2.97, 36.26], [-8.2, 1.45, 35.93], [-7.16, 3.63, 34.93], [-7.17, 6.79, 34.94], [-5.06, 5.21, 34.34], [-7.1, 1.45, 33.17], [-5.14, 3.05, 32.49], [-4.93, 7.37, 32.61], [-3.96, 5.17, 31.49], [-4.37, 6.74, 31.27], [-4.57, 3.68, 31.16], [-7.94, 2.95, 30.13], [-7.54, 0.1, 30.81], [-5.56, 3.85, 29.87], [-5.3, 6.75, 29.95], [-6.65, 7.5, 29.43], [-6.7, 2.97, 29.07], [-6.16, 1.45, 28.98], [-6.96, 3.59, 27.63], [-7.24, 6.68, 28.22], [-4.67, 5.3, 27.76], [-11.53, 1.45, 46.65], [-9.46, 2.94, 46.27], [-9.46, 7.48, 46.27], [-8.4, 5.21, 45.29], [-8.92, 6.72, 45.0], [-8.92, 3.7, 45.0], [-12.1, 2.87, 44.45], [-12.1, 7.55, 44.45], [-9.85, 3.8, 43.65], [-9.85, 6.61, 43.66], [-11.15, 7.44, 43.12], [-11.15, 2.98, 43.12], [-10.66, 1.45, 42.8], [-11.72, 3.63, 41.81], [-11.72, 6.79, 41.81], [-9.34, 5.21, 41.2], [-11.79, 1.45, 40.04], [-9.41, 3.02, 39.44], [-9.41, 7.39, 39.44], [-10.44, 5.21, 38.44], [-9.96, 6.74, 38.11], [-9.96, 3.68, 38.11], [-11.27, 2.86, 37.59], [-11.27, 7.56, 37.59], [-9.02, 3.8, 36.78], [-9.03, 6.62, 36.78], [-12.21, 7.45, 36.26], [-12.2, 2.97, 36.26], [-12.69, 1.45, 35.93], [-11.65, 3.63, 34.93], [-11.65, 6.79, 34.94], [-9.55, 5.21, 34.34], [-11.59, 1.45, 33.17], [-9.37, 2.96, 32.44], [-9.45, 7.32, 32.59], [-8.36, 5.19, 31.48], [-8.84, 6.74, 31.25], [-8.99, 3.72, 31.1], [-12.37, 2.74, 30.74], [-11.96, 7.5, 30.81], [-10.24, 4.01, 30.07], [-9.73, 6.72, 29.89], [-11.06, 7.54, 29.44], [-11.35, 2.97, 29.48], [-10.58, 1.56, 29.27], [-11.98, 3.51, 28.13], [-11.64, 6.92, 28.1], [-9.24, 5.13, 27.73]], "largest_force_eV_per_A": 0.035}, "notes_on_the_results": {"warnings": ["The joined cell has rearranged, moving an atom of Rb in RbLuO₂ by 2.3 Å, and another search could end elsewhere.", "The crystals have begun to react or mix, and the values include that. These atoms have lost at least half of their shortest bonds to their own crystal, and are bonded to the other: 1 Rb of RbLuO₂ (from O to O)."]}, "run_times": ["structure search with the learned potential PET-MAD and D3 (272 atoms): 892 s on 16 vCPUs (AMD EPYC).", "r²SCAN+rVV10 potentials and edges of a bulk crystal in our DFT code (4 atoms): 2 s on 16 vCPUs (AMD EPYC).", "HSE06 band edges of a bulk crystal in our DFT code (4 atoms): 14 s on 16 vCPUs (AMD EPYC).", "r²SCAN+rVV10 potentials and edges of a bulk crystal in our DFT code (32 atoms): 9 s on 16 vCPUs (AMD EPYC).", "HSE06 band edges of a bulk crystal in our DFT code (32 atoms): 20 s on 60 vCPUs (Intel Xeon).", "r²SCAN+rVV10 relaxation of a slab in our DFT code, 2 runs (128 to 272 atoms): 304 to 4,235 s each on 16 vCPUs (AMD EPYC).", "r²SCAN+rVV10 single point of a slab in our DFT code (272 atoms): 465 s on 60 vCPUs (AMD EPYC).", "r²SCAN+rVV10 single point of a slab in our DFT code (128 atoms): 321 s on 16 vCPUs (AMD EPYC).", "r²SCAN+rVV10 relaxation of a slab in our DFT code (144 atoms): 116 s on 16 vCPUs (AMD EPYC).", "r²SCAN+rVV10 single point of a slab in our DFT code (144 atoms): 63 s on 16 vCPUs (AMD EPYC)."]}